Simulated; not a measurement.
{"series": "Diffusion of Mg in place of Ru, with one Ru vacancy, along interfaces of RuAl (CsCl type)", "what_changes": "the liner or cap", "about": "These values are gathered from the members' own records, and the series may have further members that aren't given here. A pair of members is compared in the methods that have both. The methods disagree on it if two put it in opposite orders, each by more than any stated margin, and it's otherwise too close to tell if one is within that margin. Signs are counted likewise. A percentage is null where the mean size is within the margin. Agreement between methods doesn't show that they're right.", "quantities": [{"quantity": "migration barrier in the easiest direction, in eV", "methods_and_checks": ["r²SCAN forms and saddles in the DFT code, from a learned potential's search, with the other methods as single points on those structures, scaled to their own lattices. They're at 0 K, with one defect in a small periodic cell. Each migration barrier counts from the lowest state in its own cell, so an interface that binds the mover can have a higher one than the crystal and still carry more. A migration barrier leaves out the cost of forming the defect. Antisites weren't sought beside a guest, while one of the host's own defects stands for any small group that was found with that atom less or more. Guests weren't tried inside the liner or cap. This sort missed its lab check, of activation energies along wires' interfaces. Differences between liners or caps were off by 0.39 eV, or 128% of their measured size. Real liners and caps are often amorphous, and ours are crystals."], "members": [{"member": "coincidence interface of RuAl(110) with O-terminated α-quartz SiO2(0001)", "note": "At the interface its lowest form is Al on Ru, Mg on Al and an empty site of Ru, which in r²SCAN is 0.69 eV under the lowest listed one with no antisite. For Mg in place of Ru, with one Ru vacancy, at the interface: its lowest form has an atom on another element's site, and might come apart. Such forms weren't sought systematically, so other cells may have one that was missed. In r²SCAN, at the relaxations' settings, it lies 0.70 eV under the lowest relaxed form with none, from which its barriers would be that much lower. The relaxed hops of its routes don't pass that form, so its barriers assume equilibrium between the forms, and leaving it may take more. For Mg in place of Ru, with one Ru vacancy, at the interface: its route along [1-10] passes a form with an atom on another element's site, and such routes weren't sought systematically. For Mg in place of Ru, with one Ru vacancy, at the interface: in r²SCAN, the cell without the defect is magnetic, which may be an artefact. For Mg in place of Ru, with one Ru vacancy, at the interface: the final single point at its lowest form is magnetic, which lowers it by 0.09 eV in r²SCAN, and it wasn't relaxed in that state. For Mg in place of Ru, with one Ru vacancy, at the interface: the final single point at its highest point along [1-10] is magnetic, which lowers it by 0.08 eV in r²SCAN, and it wasn't relaxed in that state. For Mg in place of Ru, with one Ru vacancy, at the interface: its highest hop along [1-10] moves 4 atoms at once, by 8.1 Å in all, in a cell only 8.4 Å wide, so its barrier may depend on that width. The migration barrier in the easiest direction may be too high, as a route that might be lower wasn't finished. The clean interface already has Ru on sites of the crystal's Al (2.4 to 2.6 Å from the plane). Sites here are named by their atoms in the clean cell. So a guest or vacancy in such an atom's place is really on the other sublattice, and its binding includes that antisite's removal, while the other element in its place restores the crystal's order.", "r²SCAN": 4.29, "PBEsol": 4.26, "RPBE": 4.03}, {"member": "coincidence interface of RuAl(110) with Ti-terminated TiN(111)", "r²SCAN": 3.16, "PBEsol": 3.02, "RPBE": 2.82}], "agreement": {"margin": 0.05, "all methods": {"on_each_member's_sign": {"agree": 2, "disagree": 0}, "on_each_pair's_order": {"agree": 1, "disagree": 0}}, "PBEsol against r²SCAN": {"on_each_member's_sign": {"agree": 2, "disagree": 0}, "on_each_pair's_order": {"agree": 1, "disagree": 0}, "mean_difference": -0.085, "mean_absolute_difference_as_percent_of_the_mean_size": 2.3, "mean_absolute_difference_in_changes_between_members_as_percent_of_their_mean_size": 9.7}, "RPBE against r²SCAN": {"on_each_member's_sign": {"agree": 2, "disagree": 0}, "on_each_pair's_order": {"agree": 1, "disagree": 0}, "mean_difference": -0.3, "mean_absolute_difference_as_percent_of_the_mean_size": 8.1, "mean_absolute_difference_in_changes_between_members_as_percent_of_their_mean_size": 7.1}}}, {"quantity": "segregation energy of the lowest state, in eV (negative where it's bound)", "methods_and_checks": ["r²SCAN forms and saddles in the DFT code, from a learned potential's search, with the other methods as single points on those structures, scaled to their own lattices. They're at 0 K, with one defect in a small periodic cell. Each migration barrier counts from the lowest state in its own cell, so an interface that binds the mover can have a higher one than the crystal and still carry more. A migration barrier leaves out the cost of forming the defect. Antisites weren't sought beside a guest, while one of the host's own defects stands for any small group that was found with that atom less or more. Guests weren't tried inside the liner or cap. This sort missed its lab check, of activation energies along wires' interfaces. Differences between liners or caps were off by 0.39 eV, or 128% of their measured size. Real liners and caps are often amorphous, and ours are crystals. "], "members": [{"member": "coincidence interface of RuAl(110) with O-terminated α-quartz SiO2(0001)", "note": "At the interface its lowest form is Al on Ru, Mg on Al and an empty site of Ru, which in r²SCAN is 0.69 eV under the lowest listed one with no antisite. For Mg in place of Ru, with one Ru vacancy, at the interface: its lowest form has an atom on another element's site, and might come apart. Such forms weren't sought systematically, so other cells may have one that was missed. In r²SCAN, at the relaxations' settings, it lies 0.70 eV under the lowest relaxed form with none, from which its barriers would be that much lower. The relaxed hops of its routes don't pass that form, so its barriers assume equilibrium between the forms, and leaving it may take more. For Mg in place of Ru, with one Ru vacancy, at the interface: its route along [1-10] passes a form with an atom on another element's site, and such routes weren't sought systematically. For Mg in place of Ru, with one Ru vacancy, at the interface: in r²SCAN, the cell without the defect is magnetic, which may be an artefact. For Mg in place of Ru, with one Ru vacancy, at the interface: the final single point at its lowest form is magnetic, which lowers it by 0.09 eV in r²SCAN, and it wasn't relaxed in that state. For Mg in place of Ru, with one Ru vacancy, at the interface: the final single point at its highest point along [1-10] is magnetic, which lowers it by 0.08 eV in r²SCAN, and it wasn't relaxed in that state. For Mg in place of Ru, with one Ru vacancy, at the interface: its highest hop along [1-10] moves 4 atoms at once, by 8.1 Å in all, in a cell only 8.4 Å wide, so its barrier may depend on that width. The migration barrier in the easiest direction may be too high, as a route that might be lower wasn't finished. The clean interface already has Ru on sites of the crystal's Al (2.4 to 2.6 Å from the plane). Sites here are named by their atoms in the clean cell. So a guest or vacancy in such an atom's place is really on the other sublattice, and its binding includes that antisite's removal, while the other element in its place restores the crystal's order.", "r²SCAN": -6.18, "PBEsol": -6.09, "RPBE": -6.02}, {"member": "coincidence interface of RuAl(110) with Ti-terminated TiN(111)", "r²SCAN": -0.08, "PBEsol": -0.17, "RPBE": -0.11}], "agreement": {"margin": 0.05, "all methods": {"on_each_member's_sign": {"agree": 2, "disagree": 0}, "on_each_pair's_order": {"agree": 1, "disagree": 0}}, "PBEsol against r²SCAN": {"on_each_member's_sign": {"agree": 2, "disagree": 0}, "on_each_pair's_order": {"agree": 1, "disagree": 0}, "mean_difference": 0.0, "mean_absolute_difference_as_percent_of_the_mean_size": 2.9, "mean_absolute_difference_in_changes_between_members_as_percent_of_their_mean_size": 3.0}, "RPBE against r²SCAN": {"on_each_member's_sign": {"agree": 2, "disagree": 0}, "on_each_pair's_order": {"agree": 1, "disagree": 0}, "mean_difference": 0.065, "mean_absolute_difference_as_percent_of_the_mean_size": 3.0, "mean_absolute_difference_in_changes_between_members_as_percent_of_their_mean_size": 3.1}}}, {"quantity": "migration barrier in the easiest direction less the perfect crystal's, in eV", "methods_and_checks": ["r²SCAN forms and saddles in the DFT code, from a learned potential's search, with the other methods as single points on those structures, scaled to their own lattices. They're at 0 K, with one defect in a small periodic cell. Each migration barrier counts from the lowest state in its own cell, so an interface that binds the mover can have a higher one than the crystal and still carry more. A migration barrier leaves out the cost of forming the defect. Antisites weren't sought beside a guest, while one of the host's own defects stands for any small group that was found with that atom less or more. Guests weren't tried inside the liner or cap. This sort missed its lab check, of activation energies along wires' interfaces. Differences between liners or caps were off by 0.39 eV, or 128% of their measured size. Real liners and caps are often amorphous, and ours are crystals."], "members": [{"member": "coincidence interface of RuAl(110) with O-terminated α-quartz SiO2(0001)", "note": "At the interface its lowest form is Al on Ru, Mg on Al and an empty site of Ru, which in r²SCAN is 0.69 eV under the lowest listed one with no antisite. For Mg in place of Ru, with one Ru vacancy, at the interface: its lowest form has an atom on another element's site, and might come apart. Such forms weren't sought systematically, so other cells may have one that was missed. In r²SCAN, at the relaxations' settings, it lies 0.70 eV under the lowest relaxed form with none, from which its barriers would be that much lower. The relaxed hops of its routes don't pass that form, so its barriers assume equilibrium between the forms, and leaving it may take more. For Mg in place of Ru, with one Ru vacancy, at the interface: its route along [1-10] passes a form with an atom on another element's site, and such routes weren't sought systematically. For Mg in place of Ru, with one Ru vacancy, at the interface: in r²SCAN, the cell without the defect is magnetic, which may be an artefact. For Mg in place of Ru, with one Ru vacancy, at the interface: the final single point at its lowest form is magnetic, which lowers it by 0.09 eV in r²SCAN, and it wasn't relaxed in that state. For Mg in place of Ru, with one Ru vacancy, at the interface: the final single point at its highest point along [1-10] is magnetic, which lowers it by 0.08 eV in r²SCAN, and it wasn't relaxed in that state. For Mg in place of Ru, with one Ru vacancy, at the interface: its highest hop along [1-10] moves 4 atoms at once, by 8.1 Å in all, in a cell only 8.4 Å wide, so its barrier may depend on that width. The migration barrier in the easiest direction may be too high, as a route that might be lower wasn't finished. The clean interface already has Ru on sites of the crystal's Al (2.4 to 2.6 Å from the plane). Sites here are named by their atoms in the clean cell. So a guest or vacancy in such an atom's place is really on the other sublattice, and its binding includes that antisite's removal, while the other element in its place restores the crystal's order.", "r²SCAN": 1.95, "PBEsol": 1.81, "RPBE": 1.83}, {"member": "coincidence interface of RuAl(110) with Ti-terminated TiN(111)", "r²SCAN": 0.81, "PBEsol": 0.57, "RPBE": 0.63}], "agreement": {"margin": 0.05, "all methods": {"on_each_member's_sign": {"agree": 2, "disagree": 0}, "on_each_pair's_order": {"agree": 1, "disagree": 0}}, "PBEsol against r²SCAN": {"on_each_member's_sign": {"agree": 2, "disagree": 0}, "on_each_pair's_order": {"agree": 1, "disagree": 0}, "mean_difference": -0.19, "mean_absolute_difference_as_percent_of_the_mean_size": 13.8, "mean_absolute_difference_in_changes_between_members_as_percent_of_their_mean_size": 8.8}, "RPBE against r²SCAN": {"on_each_member's_sign": {"agree": 2, "disagree": 0}, "on_each_pair's_order": {"agree": 1, "disagree": 0}, "mean_difference": -0.15, "mean_absolute_difference_as_percent_of_the_mean_size": 10.9, "mean_absolute_difference_in_changes_between_members_as_percent_of_their_mean_size": 5.3}}}, {"quantity": "activation energy of that mover's dilute flux in the easiest direction less the perfect crystal's, in eV (with the segregation energy counted)", "methods_and_checks": ["r²SCAN forms and saddles in the DFT code, from a learned potential's search, with the other methods as single points on those structures, scaled to their own lattices. They're at 0 K, with one defect in a small periodic cell. Each migration barrier counts from the lowest state in its own cell, so an interface that binds the mover can have a higher one than the crystal and still carry more. A migration barrier leaves out the cost of forming the defect. Antisites weren't sought beside a guest, while one of the host's own defects stands for any small group that was found with that atom less or more. Guests weren't tried inside the liner or cap. This sort missed its lab check, of activation energies along wires' interfaces. Differences between liners or caps were off by 0.39 eV, or 128% of their measured size. Real liners and caps are often amorphous, and ours are crystals. "], "members": [{"member": "coincidence interface of RuAl(110) with O-terminated α-quartz SiO2(0001)", "note": "At the interface its lowest form is Al on Ru, Mg on Al and an empty site of Ru, which in r²SCAN is 0.69 eV under the lowest listed one with no antisite. For Mg in place of Ru, with one Ru vacancy, at the interface: its lowest form has an atom on another element's site, and might come apart. Such forms weren't sought systematically, so other cells may have one that was missed. In r²SCAN, at the relaxations' settings, it lies 0.70 eV under the lowest relaxed form with none, from which its barriers would be that much lower. The relaxed hops of its routes don't pass that form, so its barriers assume equilibrium between the forms, and leaving it may take more. For Mg in place of Ru, with one Ru vacancy, at the interface: its route along [1-10] passes a form with an atom on another element's site, and such routes weren't sought systematically. For Mg in place of Ru, with one Ru vacancy, at the interface: in r²SCAN, the cell without the defect is magnetic, which may be an artefact. For Mg in place of Ru, with one Ru vacancy, at the interface: the final single point at its lowest form is magnetic, which lowers it by 0.09 eV in r²SCAN, and it wasn't relaxed in that state. For Mg in place of Ru, with one Ru vacancy, at the interface: the final single point at its highest point along [1-10] is magnetic, which lowers it by 0.08 eV in r²SCAN, and it wasn't relaxed in that state. For Mg in place of Ru, with one Ru vacancy, at the interface: its highest hop along [1-10] moves 4 atoms at once, by 8.1 Å in all, in a cell only 8.4 Å wide, so its barrier may depend on that width. The migration barrier in the easiest direction may be too high, as a route that might be lower wasn't finished. The clean interface already has Ru on sites of the crystal's Al (2.4 to 2.6 Å from the plane). Sites here are named by their atoms in the clean cell. So a guest or vacancy in such an atom's place is really on the other sublattice, and its binding includes that antisite's removal, while the other element in its place restores the crystal's order.", "r²SCAN": -4.23, "PBEsol": -4.28, "RPBE": -4.19}, {"member": "coincidence interface of RuAl(110) with Ti-terminated TiN(111)", "r²SCAN": 0.73, "PBEsol": 0.4, "RPBE": 0.52}], "agreement": {"margin": 0.05, "all methods": {"on_each_member's_sign": {"agree": 2, "disagree": 0}, "on_each_pair's_order": {"agree": 1, "disagree": 0}}, "PBEsol against r²SCAN": {"on_each_member's_sign": {"agree": 2, "disagree": 0}, "on_each_pair's_order": {"agree": 1, "disagree": 0}, "mean_difference": -0.19, "mean_absolute_difference_as_percent_of_the_mean_size": 7.7, "mean_absolute_difference_in_changes_between_members_as_percent_of_their_mean_size": 5.6}, "RPBE against r²SCAN": {"on_each_member's_sign": {"agree": 2, "disagree": 0}, "on_each_pair's_order": {"agree": 1, "disagree": 0}, "mean_difference": -0.085, "mean_absolute_difference_as_percent_of_the_mean_size": 5.0, "mean_absolute_difference_in_changes_between_members_as_percent_of_their_mean_size": 5.0}}}]}